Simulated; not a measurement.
{"reaction": "Ni(dmap)2 + H → Ni(CH3N(CH2)CH2CH(CH3)O)(dmap) + H2", "what": "Abstraction in the gas: H takes H from C.", "abbreviations": {"dmap": "1-dimethylamino-2-propoxide, C5H12NO"}, "about": "One reaction of two uncharged molecules in the gas. The first is a precursor for atomic layer or chemical vapour deposition, a fragment of one or the product of its earlier exchanges, and the other a co-reactant, etchant, by-product or radical that it may meet. Such reactions run where doses overlap, and are only analogues of those on a surface. The reaction was listed by rule, so the same pair may react faster in another way, and its molecules may never have been made. Each is taken as a monomer, though some, such as BH3 and many of Al's, dimerise. Formulas show which atoms are joined, and no multiple bonds.", "method": {"program": "PySCF 2.15.1, in Gaussian basis sets with density fitting. Elements beyond Kr have scalar-relativistic core potentials, and lighter ones no relativity.", "search": "The learned potential OrbMol-v2 searched each molecule's shapes, conformers and spins. It sought the path from random guesses with the bonds half made, and by drawing the free molecules together, and followed each saddle down on both sides. Isomers of one complex are taken to interconvert freely.", "structures": "The lowest few forms of each molecule and the lowest path's saddles were relaxed in ωB97X-D3(BJ), in def2-TZVP with def2-SVP on C and H. So were that path's intermediates, and the reactants' complex and the deepest one where the potential binds them by over 34 kJ/mol, in one whole spin. That functional also gave the harmonic vibrations (by finite differences), the dipoles, the Mayer bond orders and the Hirshfeld charges, whose free atoms are spherical, spin-restricted Hartree–Fock ones. A structure that is marked as repeated is ωB97X-V's instead, as are its vibrations.", "energies": "Single points on those structures in def2-TZVPD, with no counterpoise correction. ωB97M-V is the main method, and each molecule has the spin that is lowest in it. Open shells are unrestricted, and so is a singlet saddle, pair's complex or molecule with a partly filled d shell, where ωB97X-D3(BJ) finds that lower. Those states were tested for stability only in that functional, from which the others start. The d⁰ molecules of Cr, Ru and Os were tested too, unless a doubt says otherwise, but are taken as open shells only where all four functionals prefer that by 8 kJ/mol or more, since exact exchange favours it. Other singlet molecules are restricted and untested. r²SCAN has no exact exchange, and usually puts barriers too low. Spin–orbit coupling is left out, but for the levels of free O, OH and halogen atoms, which are from separate first-order PBE0 runs in our DFT code.", "thermal_terms": "Ideal gases at 1 bar, of rigid rotors with unscaled harmonic vibrations, each in one conformer. The entropy of modes under about 100 cm⁻¹ is damped by Grimme's formula. All the methods share these terms.", "rates": "Transition-state theory from the free reactants over each saddle, with Eckart's tunnelling. That is in series with their meeting, as hard spheres 5 Å across, and with the products' parting, by detailed balance with such a meeting (or for a single product, with its falling apart at kT/h). They're forward rates, in the limit of high pressure, with any complex in a steady state. An error of 10 kJ/mol changes one eightfold at 300 °C. The shared entropies' error can be tenfold too, and isn't in the spread."}, "known_errors": ["Against measurements on small molecules, ωB97M-V missed three of our five marks. Its reaction enthalpies are off by 7 kJ/mol on average (8%) in 27 cases with no transition metal, which passed, and by 20 (24%) in 14 with one, which missed. Its 16 rates of abstraction are off threefold on average, which passed. Its 12 other rates are off twentyfold, and their changes between like cases by 106%, which missed. The worst are its only two of transition metals: Ti(NMe2)4 with NH3 is ten million times too slow, for no known reason, and Fe(CO)4 with H2, which changes spin, 20,000 times too fast. Its 20 activation energies are off by 7 kJ/mol (42%), which missed. In that order CCSD(T), which lacks that Ti case, is off by 6%, 16%, elevenfold, eightfold and 21%. Four more cases have no calculated rate. Nearly all the rates are of silanes and germanes, and none is of Mo, W, Ru, Rh or Ir, nor of an exchange between centres, a silylation, an addition to an oxo or a transfer of O.", "In 47 random cases with a rate, most of them small, a separate search from other random starts gave one over ten times higher in 1 (2%), by 300,000 times, and over ten times lower in 2.", "DFT refines only the potential's lowest saddle for a stage, unless that fails. "], "molecules": {"Ni(dmap)2": {"spin": "singlet", "other_spins_over_it_kJ_mol": {"triplet": {"ωB97M-V": 12.9, "PW6B95-D3(BJ)": 12.9, "PBE0-D3(BJ)": 5.3, "r²SCAN-D4": 21.1}}, "reacting_bonds": ["C–H 1.10 Å, order 0.96"], "charges_e": ["Ni +0.17", "C -0.05"], "dipole_D": 0.41, "symmetry_number": 2}, "H": {"spin": "doublet", "dipole_D": 0.0, "symmetry_number": 1}, "Ni(CH3N(CH2)CH2CH(CH3)O)(dmap)": {"repeated": "So it was repeated in ωB97X-V, which gave any structure and vibrations here. ", "spin": "doublet", "charges_e": ["Ni +0.27"], "dipole_D": 2.62, "symmetry_number": 1}, "H2": {"spin": "singlet", "reacting_bonds": ["H–H 0.76 Å, order 1.00"], "dipole_D": 0.0, "symmetry_number": 2}}, "reaction_enthalpy_at_298_K_kJ_mol": {"ωB97M-V": -49.7, "PW6B95-D3(BJ)": -66.8, "PBE0-D3(BJ)": -67.7, "r²SCAN-D4": -95.4, "range": "45.7 kJ/mol, 65% of their mean size", "signs": "agree"}, "of_which_zero_point_kJ_mol": -13.5, "reaction_entropy_at_298_K_J_mol_K": 43.5, "ωB97M-V_reaction_free_energy_at_1_bar_kJ_mol": {"100 °C": -65.6, "200 °C": -69.6, "300 °C": -73.5, "400 °C": -77.4}, "paths": [{"whole_spin": "doublet", "tries": 224, "path": "The lowest found. A lower one may exist.", "stages": [{"saddle_between": "the reactants' complex and the products' complex, by descents on the potential, whose saddle is like this one", "imaginary_mode_cm-1": "1387i", "enthalpy_over_the_free_reactants_at_298_K_kJ_mol": {"ωB97M-V": 29.1, "PW6B95-D3(BJ)": 18.3, "PBE0-D3(BJ)": 14.8, "r²SCAN-D4": -7.9, "range": "37.0 kJ/mol, 211% of their mean size", "signs": "differ"}, "of_which_zero_point_kJ_mol": -6.2, "entropy_at_298_K_J_mol_K": -91.4, "parting": ["C–H 1.35 Å, order 0.48"], "forming": ["H–H 0.96 Å, order 0.50"], "charge_on_the_first_reactants_atoms_e": 0.05, "spin_on_them": 0.59, "structure_Å": "Ni 0.00 0.00 0.00; C -0.25 -0.60 -4.00; H 0.49 -0.49 -4.81; H -1.02 0.18 -4.10; H -0.75 -1.58 -4.12; C 0.40 -0.53 -2.62; H 1.17 -1.33 -2.57; O -0.56 -0.70 -1.61; C 1.08 0.82 -2.39; H 0.35 1.61 -2.61; H 1.97 0.98 -3.03; N 1.44 0.92 -0.96; C 2.68 0.19 -0.65; H 2.84 0.22 0.44; H 2.58 -0.86 -0.96; H 3.54 0.64 -1.18; C 1.58 2.32 -0.54; H 0.65 2.86 -0.74; H 1.77 2.35 0.54; H 2.41 2.81 -1.09; C -0.01 0.95 3.94; H -0.59 1.86 3.73; H 1.02 1.24 4.18; H -0.45 0.45 4.82; C -0.01 0.04 2.71; H 0.56 -0.88 2.98; O 0.56 0.69 1.62; C -1.43 -0.37 2.33; H -2.04 0.53 2.24; H -1.91 -1.06 3.04; N -1.39 -0.99 0.98; C -0.86 -2.33 0.99; H 0.08 -2.42 1.55; H -1.73 -3.10 1.69; H -0.82 -2.77 -0.01; C -2.70 -0.95 0.30; H -3.43 -1.54 0.87; H -3.03 0.09 0.24; H -2.58 -1.34 -0.71; H -2.39 -3.59 2.20"}], "lowest_complexes_found": [{"what": "the reactants' complex", "enthalpy_over_the_free_reactants_at_298_K_kJ_mol": {"ωB97M-V": -80.5, "PW6B95-D3(BJ)": -79.5, "PBE0-D3(BJ)": -82.3, "r²SCAN-D4": -114.7, "range": "35.2 kJ/mol, 39% of their mean size", "signs": "agree"}, "entropy_at_298_K_J_mol_K": -88.0, "parting": ["C–H 1.10 Å, order 0.95"], "forming": ["H–H 2.79 Å, order 0.00"], "other_bonds_between_the_two": ["Ni–H 1.44 Å, order 0.92"], "charge_on_the_first_reactants_atoms_e": 0.03, "spin_on_them": 0.98}]}], "rates": {"°C": [100, 200, 300, 400], "log10_rate_constant_cm3_per_molecule_and_s": {"ωB97M-V": [-14.7, -13.9, -13.3, -12.8], "PW6B95-D3(BJ)": [-13.2, -12.7, -12.3, -12.0], "PBE0-D3(BJ)": [-12.8, -12.3, -12.0, -11.7], "r²SCAN-D4": [-10.1, -10.1, -10.2, -10.1], "range": [4.6, 3.8, 3.1, 2.7]}, "ωB97M-V_log10_chance_per_collision": [-6.0, -5.3, -4.7, -4.3], "ωB97M-V_limited_at_300_°C_by": "a saddle", "ωB97M-V_tunnelling_factor_at_the_highest_saddle": [3.8, 2.2, 1.7, 1.5]}, "doubts": ["Some of these results are doubtful; see the notes after them."], "notes_on_the_results": {"doubts": ["Ni(CH3N(CH2)CH2CH(CH3)O)(dmap) mixes spins (⟨S²⟩ is 1.05 in ωB97M-V, for 0.75), so one determinant describes it poorly, and nothing was projected out.", "The doublet saddle mixes spins (⟨S²⟩ is 0.87 in ωB97M-V, for 0.75), so one determinant describes it poorly, and nothing was projected out."]}, "run_times": ["search over shapes, conformers and spins, with the learned potential OrbMol-v2, 2 runs (38 to 39 atoms): 266 to 388 s each on 16 vCPUs (AMD EPYC).", "ωB97X-D3(BJ) relaxations and vibrations, and single points in four functionals, in PySCF (39 atoms): 8,293 s on 32 vCPUs (AMD EPYC).", "ωB97X-D3(BJ) relaxations and vibrations, and single points in four functionals, in PySCF, 2 runs (1 to 2 atoms): 3 to 8 s each on 4 vCPUs (AMD EPYC).", "ωB97X-D3(BJ) relaxations and vibrations, and single points in four functionals, in PySCF (38 atoms): 26,664 s on 16 vCPUs (AMD EPYC).", "search over shapes, conformers and spins, with the learned potential OrbMol-v2 (2 atoms): 12 s on 4 vCPUs (Intel Xeon).", "search for a reaction's path, with the learned potential OrbMol-v2, 2 runs (40 atoms): 1,521 to 3,631 s each on 16 vCPUs (AMD EPYC, Intel Xeon).", "ωB97X-D3(BJ) saddle search and vibrations, and single points in four functionals, in PySCF (40 atoms): 10,318 s on 32 vCPUs (AMD EPYC).", "ωB97X-D3(BJ) relaxation of a complex, its vibrations, and single points in four functionals, in PySCF (40 atoms): 6,205 s on 32 vCPUs (AMD EPYC).", "ωB97X-V relaxations and vibrations, and single points in four functionals, in PySCF (38 atoms): 14,177 s on 32 vCPUs (AMD EPYC)."]}